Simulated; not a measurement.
{"formula": "Ag5Zn", "space_group": "R32", "property": "Bader charges", "method": {"name": "r²SCAN, with Bader's analysis of the density", "program": "our DFT code", "known_error": "In our tests on over 100 crystals, our DFT code's and VASP's mean charges of an element differed by 0.01 e in the median, and by about 0.3 e at most, in perchlorates, where our DFT code's match a calculation with all the electrons."}, "notes": ["A Bader charge is not an oxidation state: in a salt it's usually smaller, and in an alloy it also counts how the atoms share the space.", "Our own script averages the atoms' charges, and gives any maximum of the density on a bond between two like atoms of a non-metal or metalloid to those atoms.", "Electrons between the atoms, as in an electride, count as an atom's unless the density has a maximum there."], "values": {"mean_charges_e": {"Ag": -0.06, "Zn": 0.32}, "mean_basin_volumes_Å3": {"Ag": 17.3, "Zn": 14.0}}, "structure": {"cell": {"a": 4.968, "c": 14.106}, "sites": [["Ag", "6c", 0, 0, 0.1658], ["Ag", "9d", 0.663, 0, 0], ["Zn", "3b", 0, 0, 0.5]], "relaxed_in": "r²SCAN", "starting_structure": "a guess, made by putting other elements into another crystal's structure, and relaxing or resizing it with learned potentials"}, "ground_state": {"method": "r²SCAN", "program": "our DFT code", "energy_above_hull_meV_per_atom": 15, "magnetic_order": "none"}, "run_times": {"this_property": ["Our DFT code, r²SCAN single point with Bader charges (6 atoms, 1,024 k-points): 38 s on 4 vCPUs (Intel Xeon)."]}}